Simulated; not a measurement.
{"formula": "Fr2MgTe2", "space_group": "Ibam", "property": "band gap", "method": {"name": "HSE06, without phonons or spin–orbit coupling, but for the values that name the coupling", "program": "dft", "known_error": "In our tests on 150 semiconductors to which it gave 1 to 4 eV, HSE06 missed the measured gap by 0.3 eV on average, and was up to about 1 eV too narrow in ionic ones."}, "notes": ["The change that spin–orbit coupling makes to the gap is from HSE06 made self-consistent with it.", "In our tests on 16 gaps under 4 eV, HSE06 with the coupling was 0.2 eV narrower than measured on average, and it can be 1 eV narrower in an ionic crystal.", "Coordinates of k are in the reciprocal axes of the conventional cell.", "The remaining notes are on the crystal's structure and ground state.", "Nearly all the compounds of Fr from which the hull is built are copies of like elements' compounds, so a missing competing phase is likelier than usual."], "structure": {"cell": {"a": 8.09, "b": 15.538, "c": 7.296}, "sites": [["Fr", "8j", 0.1646, 0.3524, 0], ["Mg", "4a", 0, 0, 0.25], ["Te", "8j", 0.1836, 0.0999, 0]], "relaxed_in": "r²SCAN+rVV10", "starting_structure": "a guess, made by putting other elements into another crystal's structure, with its cell estimated from like compounds, by learned potentials and a fit to DFT's volumes"}, "values": {"band_gap_eV": 2.68, "gap_type": "indirect", "valence_top_at": "zone-boundary point k = (0, 1, 0)", "conduction_bottom_at": "Γ", "least_direct_gap_eV": 2.97, "least_direct_gap_at": "Γ", "band_gap_with_spin_orbit_eV": 2.62, "least_direct_gap_with_spin_orbit_eV": 2.73}, "ground_state": {"method": "r²SCAN+rVV10", "program": "dft", "energy_above_hull_meV_per_atom": 0, "band_gap_eV": 2.35, "band_gap_with_spin_orbit_eV": 2.31, "magnetic_order": "none"}, "run_times": {"this_property": ["HSE06 single point with band energies (10 atoms, 32 k-points, bands at 5 k-points): 37 s on 32 vCPUs (Intel Xeon).", "HSE06 single point (10 atoms, 12 k-points): 14 s on 16 vCPUs (Intel Xeon).", "HSE06+SOC single point (10 atoms, 12 k-points): 6.9 min on 32 vCPUs (Intel Xeon).", "Together these used 4.1 vCPU-hours."]}}